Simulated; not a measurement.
{"formula": "La2WC2", "space_group": "P4_2/mnm", "property": "orbital make-up of the electronic states", "method": {"name": "r²SCAN, with Löwdin's projections of the states", "program": "our DFT code", "known_error": "In our tests on 61 crystals, our DFT code and VASP agreed within 0.05 eV on a centre and 1 point on a share nine times in ten, but another choice of orbitals often changes a share by 10 to 60% of itself, and typically moves a centre by 0.1 eV, or by 0.3 for an early metal's d and 0.7 for a metal's p."}, "notes": ["Our DFT code projects the states on free atoms' orbitals, made orthogonal by Löwdin's method, and our own script averages over energy, so counts and shares are approximate.", "A shell's centre is the mean energy of the middle 80% of its filled states, over all its element's atoms, and its marks are the means around their 10% and 90% points. Its count includes its share of the bonds, so a formally empty shell has one too.", "Energies are from the Fermi level, and states are counted down to −12 eV, or −17 for La 5d, W 5d and C 2p. A shell may have gaps between its marks, so its centre is a mean and needn't be a level. Weight in a distant band can pull a mark far out, and the centre too.", "Densities of states are of both spins, and are converged to about 5%, except beside narrow peaks and in dips. Those at the Fermi level are averaged over about 0.1 eV, so beside a steep edge they take in its tail.", "The rest of the states lies in shells that aren't named, such as most elements' outer s, or in no orbital, as between the atoms. Most metals' empty p shells aren't projected on, so their neighbours' counts and shares take in part of that weight.", "The d shell of La is wide enough to take in part of the neighbours' states, so its weight in the filled states and at the Fermi level can be too high.", "The f shell of La is empty in the free atom, so its count is mixed in from other states, and its weight in the filled states and at the Fermi level depends much on the projection.", "These states are calculated without spin–orbit coupling, which would split W 5d."], "values": {"filled_shells": {"La 5d": {"electrons_per_atom": 2.2, "centre_eV": null, "lower_mark_eV": null, "upper_mark_eV": -0.5}, "La 4f": {"electrons_per_atom": 0.2, "centre_eV": -1.89, "lower_mark_eV": -6.0, "upper_mark_eV": -0.2}, "W 5d": {"electrons_per_atom": 4.6, "centre_eV": null, "lower_mark_eV": null, "upper_mark_eV": -0.7}, "C 2p": {"electrons_per_atom": 3.1, "centre_eV": -3.32, "lower_mark_eV": -5.0, "upper_mark_eV": -1.8}}, "states_at_the_fermi_level_per_eV_per_atom": 0.6, "mean_states_per_eV_per_atom_in_ranges_from_the_fermi_level": {"−1.5 to 0 eV": 0.46, "−0.3 to 0 eV": 0.49, "0 to 0.3 eV": 0.49, "0 to 1.5 eV": 0.59}, "shares_at_the_fermi_level_percent": {"La 5d": 38, "W 5d": 28, "C 2p": 13, "La 4f": 10, "the rest": 11}, "states_at_the_fermi_level_per_eV_per_atom_of_its_element": {"La 5d": 0.57, "La 4f": 0.14, "W 5d": 0.85, "C 2p": 0.2}}, "structure": {"cell": {"a": 5.816, "c": 10.75}, "sites": [["La", "8j", 0.1916, 0.1916, 0.3434], ["W", "4f", 0.1774, 0.1774, 0], ["C", "4c", 0, 0.5, 0], ["C", "4e", 0, 0, 0.136]], "relaxed_in": "r²SCAN", "starting_structure": "a guess, made by putting other elements into another crystal's structure, and relaxing or resizing it with learned potentials"}, "ground_state": {"method": "r²SCAN", "program": "our DFT code", "energy_above_hull_meV_per_atom": 0, "magnetic_order": "none"}, "notes_on_the_results": {"notes": ["Part of La 5d lies far down, among the s bands, which pull its lower mark down to −8.6 eV, and can pull its centre too, which comes out at −2.63 eV, so neither is given as a value.", "Part of W 5d lies far down, among the s bands, which pull its lower mark down to −8.0 eV, and can pull its centre too, which comes out at −3.26 eV, so neither is given as a value.", "Within 1.5 eV of the Fermi level the density of states, per eV and atom and averaged over about 0.1 eV, is highest (0.82) at +1.45 eV. Within 1.5 eV of the Fermi level it is lowest (0.27) at +0.35 eV."]}, "run_times": {"this_property": ["Our DFT code, r²SCAN single point with density of states (20 atoms, 144 k-points, 864-point k-mesh for the density of states): 50 s on 16 vCPUs (AMD EPYC)."]}}